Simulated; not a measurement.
{"material": "P2₁/c Ba₃As₁₄(001) on Fm-3m KI(100)", "family": "junctions of semiconductors and insulators", "design": {"substrate": "KI", "film": "Ba3As14", "fit": 1}, "method": "One abrupt interface between two stoichiometric slabs in vacuum, at 0 K, with the film strained to the substrate. Indices are on the axes of each space group's standard setting. Each crystal was relaxed beforehand in r²SCAN+rVV10 in VASP. The learned potential PET-MAD ranked its faces and endings, and with D3 chose the arrangement, and but for magnetic metals and some other magnets set the film's thinning and inner displacements and each slab's far face, which DFT holds as they are. r²SCAN+rVV10 in our DFT code (PAW, 480 eV, dipole correction) relaxed up to 6 Å on each side of the interface, and the same atoms of each slab alone, for up to three pairs of endings. The values are those of the pair with the highest work of separation less the cost of its two cuts, which is the potential's less what the bare slabs gain in DFT. Band edges are those of the unstrained bulk crystals in HSE06, plus any spin–orbit shift from r²SCAN in VASP, lined up by the atoms' potentials in each slab's middle, and followed to the interface along any field there.", "check_against_measurements": {"summary": "The valence offsets were compared with published measurements on 103 pairs, whatever face was measured, and the conduction offsets on 40, many of them derived from measured gaps. They were 0.91 and 0.93 eV off (root mean square). Half of the valence offsets were within 0.38 eV, but 19 missed by over 1 eV, and the worst by 3.9 eV. Sorted afterwards, those with a face that is said to be made neutral by a partly filled plane, or with a warning of a field, did no better than predicting no change, and those with a gap of over 6 eV were about 1.2 eV off. The work and the dipole are unchecked. About a fifth of the library was added after this comparison: most of its magnets, ordered alloys and semimetals, every crystal of over 24 atoms, and those with Pr, Nd or a noble gas.", "properties": {"valence offset": {"bar": "missed, with a mean error in a change of 0.92 eV, against a bar of 0.35 and 1.76 for predicting no change", "least_change_taken_as_resolved": "0.95 eV"}, "conduction offset": {"bar": "missed, with a mean error in a change of 0.70 eV, against a bar of 0.35 and 1.42 for predicting no change", "least_change_taken_as_resolved": "0.95 eV"}}}, "known_limit": "Our DFT code often warns that a k-mesh, which is shifted off Γ, lacks the crystal's symmetry. For 107 bulk crystals with that warning, the HSE06 gaps were within 0.1 eV of VASP's. Its effect on the slabs is untested.", "warnings": ["Only those faces of Ba₃As₁₄ that have small cells were tried, so it may have one of lower energy.", "Nothing tests how far the two crystals would react in time, or whether this interface could be grown. Other faces, endings or oxygen contents can give very different values."], "caution": "Some of these results are doubtful; see the notes after them.", "substrate": {"formula": "KI", "space_group": "Fm-3m", "lattice_lengths_A": [7.013, 7.013, 7.013], "face": "(100)", "cells_in_the_ending": 1, "outer_planes_before_relaxing": "KI, KI at 3.5 Å", "on_the_relaxed_bare_face": "each element's outermost atom lies at a depth of 0.0 Å for I and 0.1 Å for K", "hse06_gap_eV": 4.71, "r2scan_rvv10_gap_without_spin_orbit_coupling_eV": 4.57, "spin_orbit_coupling_included": true, "bare_ionisation_energy_eV": 5.92, "bare_electron_affinity_eV": 1.21}, "film": {"formula": "Ba3As14", "space_group": "P2_1/c", "lattice_lengths_A": [6.878, 13.681, 12.175], "face": "(001)", "cells_in_the_ending": 1, "outer_planes_before_relaxing": "As₂, As₂ at 0.5 Å, As at 1.5 Å, BaAs at 2.4 Å (the cut goes through a plane of BaAs₃, and leaves it partly filled, with As₂)", "on_the_relaxed_bare_face": "each element's outermost atom lies at a depth of 0.0 Å for As and 2.5 Å for Ba", "note": "The lattice lengths are the unstrained crystal's, and the bare levels the strained film's.", "hse06_gap_eV": 1.76, "r2scan_rvv10_gap_without_spin_orbit_coupling_eV": 1.4, "spin_orbit_coupling_included": true, "bare_ionisation_energy_eV": 5.98, "bare_electron_affinity_eV": 4.23}, "fit": "1 cell of Ba₃As₁₄(001) on 4 of KI(100), with [100] along [001], in 98.4 Å² and 133 atoms; the film is strained by +2.5% and +2.0% in the plane and −1.7% along its normal", "values": {"valence_offset_eV": 0.02, "conduction_offset_eV": -2.93, "work_of_separation_J_per_m2": 0.15, "shortest_distance_across_A": 3.38, "interface_dipole_eV": 0.09, "alignment": "between types I and II, as the two valence edges are nearly level"}, "standard_errors": {}, "definitions": {"valence_offset_eV": "The film's valence edge less the substrate's.", "conduction_offset_eV": "The film's conduction edge less the substrate's.", "work_of_separation_J_per_m2": "The energy to part the interface into two relaxed slabs, with the film still strained.", "shortest_distance_across_A": "The shortest distance between an atom of the substrate and one of the film.", "interface_dipole_eV": "How far joining raises the film's levels against the substrate's, from where a common vacuum level puts them."}, "search": ["the learned potential PET-MAD, with D3's dispersion, relaxed 32 placings, and has a work of separation of 0.18 J/m² for this one", "KI ends, before relaxing and in one cell of its face, in KI, KI at 3.5 Å", "Ba₃As₁₄ ends, before relaxing and in one cell of its face, in As₂, As₂ at 0.5 Å, As at 1.5 Å, BaAs at 2.4 Å (the cut goes through a plane of BaAs₃, and leaves it partly filled, with As₂)"], "other_endings": [], "bonding": "shortest distance across 3.38 Å (As–K, the film's atom first); contacts within 1.17 times their covalent radii and 0.7 Å of both atoms' shortest: As–K 3.0 per nm² at 3.38–3.67 Å", "structure": {"cell_A": [[4.959, 4.959, 0.0], [-9.918, 9.918, 0.0], [0.0, 0.0, 61.44]], "symbols": "K I K I K I K I K I K I K I K I K I K I K I K I K I K I K I K I K I K I K I K I K I K I K I K I As As As As As Ba As As Ba As As Ba As As As As As As As As As As Ba As As Ba As As Ba As As As As As As As As As As Ba As As Ba As As Ba As As As As As As As As As As Ba As As Ba As As Ba As As As As As As As As As As Ba As As Ba As As Ba As As As As As", "substrate_atoms": 48, "positions_from_the_learned_potential_A": [[-2.48, 7.44, 6.96], [-4.96, 4.96, 6.92], [-4.95, 4.97, 10.43], [-2.48, 7.44, 10.44], [-2.48, 7.44, 13.94], [0.0, 9.92, 13.94], [-4.96, 4.96, 17.45], [-2.48, 7.44, 17.45], [-2.49, 7.4, 21.09], [-0.04, 9.91, 20.92], [-0.04, 9.8, 24.43], [-2.58, 7.39, 24.69], [-7.44, 7.44, 6.96], [-4.96, 9.92, 6.92], [-4.95, 9.93, 10.43], [-2.48, 12.4, 10.44], [-2.48, 12.4, 13.94], [-4.96, 9.92, 13.94], [-4.96, 9.92, 17.45], [-2.48, 12.4, 17.45], [-2.49, 12.39, 21.0], [-4.96, 9.9, 20.95], [-5.0, 9.91, 24.47], [-2.51, 12.38, 24.47], [-7.44, 12.4, 6.96], [-9.92, 9.92, 6.92], [-9.91, 9.93, 10.43], [2.48, 2.48, 10.44], [2.48, 2.48, 13.94], [0.0, 0.0, 13.94], [0.0, 0.0, 17.45], [2.48, 2.48, 17.45], [2.47, 2.5, 21.05], [-9.9, 9.9, 20.94], [-0.01, 0.05, 24.52], [-7.42, 12.41, 24.54], [-2.48, 2.48, 6.96], [0.0, 4.96, 6.92], [0.01, 4.97, 10.43], [2.48, 7.44, 10.44], [-2.48, 2.48, 13.94], [0.0, 4.96, 13.94], [0.0, 4.96, 17.45], [-2.48, 2.48, 17.45], [-2.46, 2.48, 20.82], [0.0, 4.98, 20.94], [0.08, 5.04, 24.62], [-2.41, 2.51, 24.09], [-6.72, 9.87, 54.27], [-9.05, 10.01, 54.52], [2.26, 3.58, 53.94], [0.22, 2.44, 54.21], [-6.38, 11.76, 52.83], [-3.15, 12.9, 52.0], [0.05, 0.96, 52.23], [-7.88, 11.17, 50.96], [2.18, 4.68, 50.86], [1.66, 8.05, 50.62], [-1.14, 3.19, 49.61], [-2.87, 6.35, 49.22], [-5.13, 12.9, 49.44], [-5.0, 10.49, 49.45], [-6.45, 7.18, 49.1], [-2.59, 10.0, 49.02], [0.4, 7.33, 48.68], [-8.25, 8.51, 48.0], [-1.12, 1.56, 47.7], [1.65, 5.51, 47.59], [-1.55, 3.98, 47.23], [-3.96, 4.14, 47.16], [-7.42, 11.92, 47.18], [-4.15, 10.02, 47.1], [-4.04, 12.16, 46.07], [-5.55, 7.02, 45.87], [-2.1, 6.85, 45.67], [-1.98, 8.98, 44.62], [1.3, 7.09, 44.57], [-7.13, 9.91, 44.58], [-9.54, 10.06, 44.5], [2.13, 3.57, 44.15], [-0.05, 2.55, 44.03], [-2.77, 5.53, 43.73], [-6.5, 11.7, 43.08], [-3.57, 8.97, 42.74], [-4.58, 6.78, 42.64], [-1.14, 8.54, 42.27], [-0.95, 6.14, 42.23], [-3.12, 12.64, 42.21], [-0.04, 0.96, 42.14], [-7.81, 11.03, 41.12], [1.9, 4.55, 40.92], [1.72, 7.98, 40.72], [-1.1, 3.18, 39.69], [-2.98, 6.38, 39.63], [-5.15, 12.86, 39.62], [-4.96, 10.46, 39.55], [-6.48, 7.28, 39.2], [-2.53, 10.05, 39.09], [0.4, 7.33, 38.77], [-8.3, 8.54, 38.13], [-1.1, 1.58, 37.8], [1.67, 5.54, 37.7], [-1.53, 4.0, 37.33], [-3.93, 4.17, 37.27], [-7.4, 11.94, 37.28], [-4.12, 10.04, 37.2], [-4.02, 12.19, 36.17], [-5.53, 7.04, 35.97], [-2.08, 6.87, 35.77], [-1.96, 9.01, 34.72], [1.32, 7.12, 34.67], [-7.11, 9.93, 34.68], [-9.52, 10.08, 34.6], [2.15, 3.59, 34.25], [-0.03, 2.54, 34.02], [-2.8, 5.55, 33.85], [-6.48, 11.7, 33.18], [-3.51, 9.02, 32.8], [-4.61, 6.87, 32.76], [-1.1, 8.52, 32.38], [-0.96, 6.1, 32.42], [-3.21, 12.65, 32.63], [0.05, 0.9, 32.16], [-7.67, 10.93, 31.22], [1.68, 4.4, 30.99], [1.78, 7.82, 30.92], [-1.17, 3.12, 29.68], [-2.95, 6.14, 29.86], [0.28, 7.26, 29.03], [-1.37, 1.64, 27.67], [1.51, 5.48, 27.91], [-1.94, 4.01, 27.39], [0.67, 9.17, 27.63]], "relaxed_positions_A": [[-2.48, 7.44, 6.96], [-4.96, 4.96, 6.92], [-4.95, 4.97, 10.43], [-2.48, 7.44, 10.44], [-2.48, 7.44, 13.94], [0.0, 9.92, 13.94], [-4.96, 4.96, 17.45], [-2.48, 7.44, 17.45], [-2.5, 7.4, 21.06], [-0.04, 9.9, 20.93], [-0.05, 9.81, 24.38], [-2.59, 7.38, 24.77], [-7.44, 7.44, 6.96], [-4.96, 9.92, 6.92], [-4.95, 9.93, 10.43], [-2.48, 12.4, 10.44], [-2.48, 12.4, 13.94], [-4.96, 9.92, 13.94], [-4.96, 9.92, 17.45], [-2.48, 12.4, 17.45], [-2.49, 12.39, 20.99], [-4.96, 9.9, 20.96], [-4.99, 9.91, 24.41], [-2.49, 12.37, 24.58], [-7.44, 12.4, 6.96], [-9.92, 9.92, 6.92], [-9.91, 9.93, 10.43], [2.48, 2.48, 10.44], [2.48, 2.48, 13.94], [0.0, 0.0, 13.94], [0.0, 0.0, 17.45], [2.48, 2.48, 17.45], [2.47, 2.5, 21.03], [-9.89, 9.91, 20.95], [0.02, 0.04, 24.45], [-7.4, 12.42, 24.63], [-2.48, 2.48, 6.96], [0.0, 4.96, 6.92], [0.01, 4.97, 10.43], [2.48, 7.44, 10.44], [-2.48, 2.48, 13.94], [0.0, 4.96, 13.94], [0.0, 4.96, 17.45], [-2.48, 2.48, 17.45], [-2.45, 2.49, 20.81], [0.01, 4.99, 20.96], [0.08, 5.05, 24.55], [-2.39, 2.52, 24.12], [-6.69, 9.87, 54.26], [-9.03, 10.01, 54.51], [2.28, 3.59, 53.93], [0.25, 2.45, 54.2], [-6.35, 11.77, 52.82], [-3.12, 12.91, 51.99], [0.08, 0.97, 52.22], [-7.86, 11.17, 50.95], [2.21, 4.69, 50.85], [1.68, 8.05, 50.61], [-1.11, 3.19, 49.6], [-2.85, 6.36, 49.21], [-5.11, 12.9, 49.42], [-4.97, 10.49, 49.44], [-6.42, 7.19, 49.08], [-2.56, 10.0, 49.01], [0.42, 7.33, 48.66], [-8.23, 8.52, 47.98], [-1.09, 1.56, 47.69], [1.67, 5.52, 47.58], [-1.52, 3.98, 47.22], [-3.93, 4.15, 47.15], [-7.4, 11.92, 47.17], [-4.12, 10.02, 47.09], [-4.01, 12.17, 46.06], [-5.52, 7.02, 45.86], [-2.07, 6.85, 45.66], [-1.95, 8.99, 44.61], [1.33, 7.1, 44.56], [-7.11, 9.91, 44.57], [-9.51, 10.07, 44.49], [2.15, 3.57, 44.14], [-0.03, 2.56, 44.02], [-2.74, 5.53, 43.72], [-6.48, 11.71, 43.07], [-3.55, 8.97, 42.73], [-4.55, 6.79, 42.63], [-1.12, 8.55, 42.26], [-0.93, 6.15, 42.22], [-3.09, 12.64, 42.2], [-0.02, 0.96, 42.13], [-7.78, 11.04, 41.11], [1.93, 4.55, 40.91], [1.74, 7.99, 40.71], [-1.08, 3.19, 39.67], [-2.95, 6.38, 39.62], [-5.12, 12.87, 39.61], [-4.93, 10.47, 39.54], [-6.45, 7.28, 39.19], [-2.51, 10.05, 39.08], [0.43, 7.33, 38.76], [-8.27, 8.54, 38.12], [-1.07, 1.58, 37.79], [1.7, 5.54, 37.68], [-1.5, 4.0, 37.32], [-3.91, 4.17, 37.25], [-7.38, 11.95, 37.27], [-4.1, 10.05, 37.19], [-3.99, 12.19, 36.16], [-5.5, 7.05, 35.96], [-2.05, 6.88, 35.76], [-1.93, 9.01, 34.71], [1.35, 7.12, 34.66], [-7.08, 9.93, 34.67], [-9.49, 10.09, 34.59], [2.18, 3.59, 34.24], [0.01, 2.56, 34.02], [-2.8, 5.57, 33.84], [-6.45, 11.72, 33.19], [-3.52, 9.02, 32.82], [-4.61, 6.87, 32.76], [-1.1, 8.53, 32.37], [-0.94, 6.11, 32.41], [-3.15, 12.64, 32.59], [0.09, 0.95, 32.14], [-7.63, 10.96, 31.22], [1.67, 4.44, 30.91], [1.73, 7.83, 30.96], [-1.2, 3.06, 29.72], [-2.92, 6.11, 29.82], [0.23, 7.27, 29.04], [-1.43, 1.57, 27.72], [1.4, 5.51, 27.89], [-1.95, 3.94, 27.4], [0.67, 9.14, 27.61]], "largest_force_eV_per_A": 0.023}, "notes_on_the_results": {"warnings": ["Alone, the slab of Ba₃As₁₄ has states deep in its gap, as a face that isn't fully reconstructed does. Its bare levels, the dipole and the work may therefore be far from a real surface's, and so may the line-up where the crystals hardly bond."]}, "run_times": ["structure search with the learned potential PET-MAD and D3 (133 atoms): 256 s on 16 vCPUs (AMD EPYC).", "r²SCAN+rVV10 potentials and edges of a bulk crystal in our DFT code, 2 runs (2 to 34 atoms): 4 to 16 s each on 16 vCPUs (AMD EPYC).", "HSE06 band edges of a bulk crystal in our DFT code (2 atoms): 7 s on 16 vCPUs (AMD EPYC).", "HSE06 band edges of a bulk crystal in our DFT code (34 atoms): 66 s on 60 vCPUs (Intel Xeon).", "r²SCAN+rVV10 relaxation of a slab in our DFT code, 3 runs (48 to 133 atoms): 21 to 387 s each on 16 vCPUs (AMD EPYC).", "r²SCAN+rVV10 single point of a slab in our DFT code, 3 runs (48 to 133 atoms): 44 to 426 s each on 16 vCPUs (AMD EPYC, Intel Xeon)."]}